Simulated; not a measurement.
{"formula": "Ge5SbTe4", "space_group": "I4/mmm", "property": "electron–phonon coupling and superconductivity", "method": {"name": "An attempt at harmonic phonons and their coupling to the electrons by linear response in r²SCAN, without spin–orbit coupling", "program": "dft", "known_error": "In our tests, several metals that have been made had an imaginary phonon in PBEsol, and of the 48 that didn't, three had one in r²SCAN."}, "notes": ["The second relaxation and the linear response have no dispersion forces."], "structure": {"cell": {"a": 4.144, "c": 29.729}, "sites": [["Ge", "2a", 0, 0, 0], ["Ge", "4e", 0, 0, 0.2014], ["Ge", "4e", 0, 0, 0.4028], ["Sb", "2b", 0, 0, 0.5], ["Te", "4e", 0, 0, 0.1002], ["Te", "4e", 0, 0, 0.2998]], "relaxed_in": "r²SCAN+rVV10", "starting_structure": "a guess, made by putting other elements into a known structure and scaling its cell"}, "values": {"electron_phonon_coupling_lambda": null, "superconducting_temperature_K": null}, "ground_state": {"method": "r²SCAN+rVV10", "program": "dft", "energy_above_hull_meV_per_atom": 100, "magnetic_order": "none"}, "notes_on_the_results": {"notes": ["No value is given. In r²SCAN it has an imaginary harmonic phonon, of 12.3i meV at Γ. The crystal may distort, or be held by its atoms' own motion, or the functional may be wrong. In that phonon, Ge has 75% of the atoms' mean square displacement and Te 23%. That displacement is 100% along c. Of the mean square motion between Ge and its nearest neighbours (Sb and Te), 34% is along the bonds and the rest across them. For the linear response, the crystal was first relaxed again in r²SCAN, where its volume is 1.7% larger."]}, "run_times": {"this_property": ["r²SCAN single point (10 atoms, 49 k-points): 9 s on 4 vCPUs (Intel Xeon).", "r²SCAN relaxation, 2 runs (10 atoms): 11 s (243 k-points, 6 steps) and 11 s (400 k-points, 5 steps) on 16 vCPUs (Intel Xeon).", "r²SCAN DFPT electron–phonon coupling with its ground state, Boltzmann resistivity and Eliashberg equations, stopped early after an imaginary phonon (10 atoms, 243 k-points, 9-point q-mesh): 2.9 min on 60 vCPUs (Intel Xeon).", "Together these used 3.0 vCPU-hours."]}}